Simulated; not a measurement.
{"formula": "Fr2HfS3", "space_group": "Cmcm", "property": "orbital make-up of the electronic states", "method": {"name": "r²SCAN+rVV10, with Löwdin's projections of the states", "program": "our DFT code", "known_error": "In our tests on 61 crystals, our DFT code and VASP agreed within 0.05 eV on a centre and 1 point on a share nine times in ten, but another choice of orbitals often changes a share by 10 to 60% of itself, and typically moves a centre by 0.1 eV, or by 0.3 for an early metal's d and 0.7 for a metal's p."}, "notes": ["Our DFT code projects the states on free atoms' orbitals, made orthogonal by Löwdin's method, and our own script averages over energy, so counts and shares are approximate.", "A shell's centre is the mean energy of the middle 80% of its filled states, over all its element's atoms, and its marks are the means around their 10% and 90% points. Its count includes its share of the bonds, so a formally empty shell has one too.", "Energies are from the valence-band top, and states are counted down to −17 eV. A shell may have gaps between its marks, so its centre is a mean and needn't be a level. Weight in a distant band can pull a mark far out, and the centre too.", "The shares of the highest filled and the lowest empty state are means over any states that are degenerate with them. Those within 0.3 eV can differ, since a flatter band nearby can outweigh that state.", "The rest of the states lies in shells that aren't named, such as most elements' outer s, or in no orbital, as between the atoms. Most metals' empty p shells aren't projected on, so their neighbours' counts and shares take in part of that weight.", "These states are calculated without spin–orbit coupling, which would split Hf 5d.", "The remaining notes are on the crystal's structure and ground state.", "Nearly all the compounds of Fr from which the hull is built are copies of like elements' compounds, so a missing competing phase is likelier than usual.", "The gap in r²SCAN+rVV10 is typically 20 to 30% too narrow, by our tests."], "values": {"filled_shells": {"Hf 5d": {"electrons_per_atom": 2.7, "centre_eV": null, "lower_mark_eV": null, "upper_mark_eV": -1.1}, "S 3p": {"electrons_per_atom": 4.9, "centre_eV": -1.53, "lower_mark_eV": -3.0, "upper_mark_eV": -0.4}}, "shares_within_0.3_eV_of_the_valence_band_top_percent": {"S 3p": 94, "Hf 5d": 3, "the rest": 3}, "shares_within_0.3_eV_of_the_conduction_band_bottom_percent": {"Hf 5d": 71, "S 3p": 10, "the rest": 19}, "shares_of_the_highest_filled_state_percent": {"S 3p": 95, "Hf 5d": 3, "the rest": 2}, "shares_of_the_lowest_empty_state_percent": {"Hf 5d": 71, "S 3p": 7, "the rest": 21}}, "structure": {"cell": {"a": 12.937, "b": 9.263, "c": 6.813}, "sites": [["Fr", "8g", 0.1561, 0.1577, 0.25], ["Hf", "4c", 0, 0.5793, 0.25], ["S", "4c", 0, 0.8327, 0.25], ["S", "8e", 0.3695, 0, 0]], "relaxed_in": "r²SCAN+rVV10", "starting_structure": "a guess, made by putting other elements into another crystal's structure, with its cell estimated from like compounds, by learned potentials and a fit to DFT's volumes"}, "ground_state": {"method": "r²SCAN+rVV10", "program": "our DFT code", "energy_above_hull_meV_per_atom": 0, "magnetic_order": "none"}, "notes_on_the_results": {"notes": ["Part of Hf 5d lies far down, among the s bands, which pull its lower mark down to −10.5 eV, and can pull its centre too, which comes out at −2.82 eV, so neither is given as a value."]}, "run_times": {"this_property": ["Our DFT code, r²SCAN+rVV10 single point with density of states (12 atoms, 4×4×4 k-mesh, 8×8×8 k-mesh for the density of states): 26 s on 16 vCPUs (AMD EPYC)."]}}